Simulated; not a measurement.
{"series": "The ideal strength of rock-salt crystals in tension along [2 2 1]", "what_changes": "the crystal", "about": "These values are gathered from the members' own records, and the series may have further members that aren't given here. A pair of members is compared in the methods that have both. The methods disagree on it if two put it in opposite orders, each by more than any stated margin, and it's otherwise too close to tell if one is within that margin. Signs are counted likewise. A percentage is null where the mean size is within the margin. Agreement between methods doesn't show that they're right.", "quantities": [{"quantity": "the peak stress, in GPa", "methods_and_checks": ["The ideal strength is the first peak of the true stress against the engineering strain, along a path that keeps the cell's periodicity and the symmetry that the load leaves. It is an upper bound for a crystal with no defects, and real ones usually fail far below it. Each functional followed its own path in VASP 6.6.1 (a patched build). On the cases calculated so far, the main method missed its check against published measurements, most of them taken from abstracts or at second hand: the limit in tension should be at least the strength of the best whiskers, nanowires and sheets, and was 2.4 times that at the median of 31 axes. But it was over 10% below in 5, mostly fcc metals along [1 1 0], whose measurements are themselves doubtful. Over all, the order was right in 84% of the pairs whose measurements differ by over 30%."], "members": [{"member": "rock-salt TiN", "note": "In r²SCAN the path becomes unstable at about 11.9% strain and 43.9 GPa, which is 73% of its highest stress, by a soft phonon at q = (0.5, -0.5, 0). Beyond that the crystal would leave this path. It may fail there, or turn into a less symmetric form that carries more, which wasn't followed.", "r2SCAN": 60.0, "PBEsol": 62.8, "RPBE": 51.7}, {"member": "rock-salt ZrN", "r2SCAN": 49.5, "PBEsol": 52.8, "RPBE": 43.6}, {"member": "rock-salt NbN", "note": "In r²SCAN this structure is unstable, or nearly so, even with no load: its lowest phonon is 10.63i THz at q = (1, 0, 0), and its stiffness's least eigenvalue 65 GPa. So the values are those of a crystal that may distort only as far as its cell and symmetry allow. The functionals peak at very different strains, so they may not fail in the same way.", "PBEsol": 56.6}]}, {"quantity": "the strain at the peak, in per cent", "methods_and_checks": ["The ideal strength is the first peak of the true stress against the engineering strain, along a path that keeps the cell's periodicity and the symmetry that the load leaves. It is an upper bound for a crystal with no defects, and real ones usually fail far below it. Each functional followed its own path in VASP 6.6.1 (a patched build). On the cases calculated so far, the main method missed its check against published measurements, most of them taken from abstracts or at second hand: the limit in tension should be at least the strength of the best whiskers, nanowires and sheets, and was 2.4 times that at the median of 31 axes. But it was over 10% below in 5, mostly fcc metals along [1 1 0], whose measurements are themselves doubtful. Over all, the order was right in 84% of the pairs whose measurements differ by over 30%."], "members": [{"member": "rock-salt TiN", "note": "In r²SCAN the path becomes unstable at about 11.9% strain and 43.9 GPa, which is 73% of its highest stress, by a soft phonon at q = (0.5, -0.5, 0). Beyond that the crystal would leave this path. It may fail there, or turn into a less symmetric form that carries more, which wasn't followed.", "r2SCAN": 30.0, "PBEsol": 32.5, "RPBE": 30.0}, {"member": "rock-salt ZrN", "r2SCAN": 30.0, "PBEsol": 32.5, "RPBE": 30.0}, {"member": "rock-salt NbN", "note": "In r²SCAN this structure is unstable, or nearly so, even with no load: its lowest phonon is 10.63i THz at q = (1, 0, 0), and its stiffness's least eigenvalue 65 GPa. So the values are those of a crystal that may distort only as far as its cell and symmetry allow. The functionals peak at very different strains, so they may not fail in the same way.", "r2SCAN": 7.5, "PBEsol": 32.5}]}]}